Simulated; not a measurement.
{"property": "how strain changes a point defect's energies", "host": "silicon", "formula": "Si", "defect": "Se on a site of Si paired with an interstitial F", "symbol": "Se_Si–F_i", "method": "Plane-wave PAW DFT, in a supercell of 256 sites with one k-point away from Γ, Gaussian smearing of 0.01 eV and no symmetry, at 0 K and without vibrations, dispersion or spin–orbit coupling. Each charge starts from its own lowest site, structure and spin, which a search of many sites, rebonded shapes and random moves had found in r²SCAN and HSE06, without strain and with an older build. HSE06 relaxed the atoms to 0.005 eV/Å without strain, and to 0.01 at each strain of the series. DD-r²SCAN and r²SCAN each moved the atoms again, without strain. Each method has its own lattice and elastic constants, and its cutoff's middle is 510 eV in HSE06, 570 eV in DD-r²SCAN and 570 eV in r²SCAN. DD-r²SCAN is a dielectric-dependent global hybrid on r²SCAN, whose 8.5% of exact exchange is the inverse of r²SCAN's optical permittivity. G₀W₀ gives only the slope of the host's gap, on r²SCAN's orbitals and lattice and among 6×6×6 k-points, and warned that its gap or screening isn't converged. Each relaxed cell was searched for lower electronic states, with an open shell's net spin held. A strained one starts from the unstrained structure and magnetic order, so another form may come lower under strain. Dipoles come from the stress less the perfect supercell's, averaged over the defect's own symmetry. Charged formation energies have Kumagai and Oba's correction, with r²SCAN's static permittivity and its slope in the strain. Their dipoles take the band edge's own slope, in place of the program's estimated offset.", "known_error": "Against measurements, and as a share of their mean size, HSE06 missed the volumes of 12 dopants in Si, Ge, GaAs and diamond by 20% on average, the pressure shifts of 16 levels in Si, Ge, GaAs and InP by 19%, and the traceless dipoles of 6 defects in Si and diamond by 26%, with every clear sign right. Most of those levels' shifts are largely the band's own. No other host was checked, and so no oxide or nitride.", "definitions": "Strain and stress are positive in tension. The conventional cell's a lies along x and its b in the plane of x and y, and tensors are listed as xx, yy, zz, yz, xz and xy. The elastic dipole is minus the formation energy's slope in the strain, with the atoms' chemical potentials fixed. The relaxation volume is that energy's slope in the pressure, where 1 Å³ is 6.24 meV/GPa. It's the crystal's change of volume at a fixed number of sites. An atom's listed neighbours are only its nearest, and may leave out bonds that are over about a tenth longer. A charged defect's values depend on where its electrons go, and have the Fermi level tied to the valence band's top unless they name the conduction band. Where a strain splits either edge, dipoles and slopes take its mean, while the series takes the highest valence state and the lowest conduction one. Under biaxial strain the crystal is a film on the named plane with a free face, and under uniaxial stress a bar along the named direction with free sides, both by linear elasticity. Planes or directions that are alike in HSE06 are listed apart where another method tells them apart. They may be alike only by chance. Otherwise that method's state has less symmetry, or a slight distortion was averaged away in HSE06, and then which of them is singled out is arbitrary. Slopes are for the printed orientation under each equivalent plane or direction. The series takes at each sign the one that lowers the energy most, as if the defect could turn. Each charge is oriented and turned by itself, so the difference of two charges' printed slopes needn't be a level's.", "notes": ["At a biaxial strain of -2% in HSE06, the charge +1 may have changed its form, as an atom moved 0.53 Å.", "At a biaxial strain of -1% in HSE06, the charge +1 may have changed its form, as an atom moved 0.40 Å.", "At a biaxial strain of +1% in HSE06, the charge +1 may have changed its form, as an atom moved 0.34 Å.", "At a biaxial strain of +2% in HSE06, the charge +1 may have changed its form, as an atom moved 0.46 Å.", "At a uniaxial strain of +1% in HSE06, the charge +1 may have changed its form, as an atom moved 0.33 Å.", "At a biaxial strain of -2% in HSE06, the charge 0 may have changed its form, as an atom moved 0.35 Å.", "At a biaxial strain of +1% in HSE06, the charge 0 may have changed its form, as an atom moved 0.35 Å.", "At a biaxial strain of +2% in HSE06, the charge 0 may have changed its form, as an atom moved 0.46 Å.", "At a uniaxial strain of +1% in HSE06, the charge 0 may have changed its form, as an atom moved 0.33 Å."], "host_crystal": {"space_group": "Fd-3m", "a_b_c_Å": {"HSE06": [5.439, 5.439, 5.439], "DD-r²SCAN": [5.438, 5.438, 5.438], "r²SCAN": [5.444, 5.444, 5.444]}, "volume_per_atom_Å3": {"HSE06": 20.11, "DD-r²SCAN": 20.1, "r²SCAN": 20.17}, "bulk_modulus_GPa": {"HSE06": 98, "DD-r²SCAN": 99, "r²SCAN": 97}, "elastic_constants_in_HSE06_GPa": {"C11": 169, "C12": 63, "C44": 81}, "band_gap_eV": {"HSE06": 1.14, "DD-r²SCAN": 1.13, "r²SCAN": 0.77}, "gap_under_pressure_meV_per_GPa": {"HSE06": -17.8, "DD-r²SCAN": -17.0, "r²SCAN": -17.7, "G₀W₀": -15.4}, "dipole_to_add_per_unit_charge_for_the_conduction_band_in_HSE06_eV": [-1.7, -1.7, -1.7, 0.0, 0.0, 0.0]}, "states": [{"charge": 1, "net_spin_μB": 0, "structure_in_HSE06": {"point_group_within_0.04_Å": "3m", "in_words": "One F lies between the sites, with 1 Si at 1.61 Å. One Se lies between the sites, with 3 Si at 2.40 Å and 1 F at 2.50 Å. A site of Si, which in the perfect crystal has 4 neighbours at a mean 2.35 Å, is empty, with 3 Si at 2.55 Å and 1 Si at 2.81 Å from its middle. The host's other largest moves are Si by 0.46 Å.", "nearest_atoms_Å": ["Se -0.73 0.73 0.73", "F 0.71 -0.71 -0.71", "Si 1.64 -1.64 -1.64", "Si 1.42 1.49 1.49", "Si -1.49 1.49 -1.42", "Si -1.49 -1.42 1.49"]}, "elastic_dipole_eV": {"HSE06": [10.2, 10.2, 10.2, 5.7, -5.7, -5.7], "DD-r²SCAN": [10.4, 10.4, 10.4, 5.9, -5.9, -5.9], "r²SCAN": [9.9, 9.9, 10.9, 6.0, -6.0, -5.0]}, "relaxation_volume_Å3": {"HSE06": 16.7, "DD-r²SCAN": 16.8, "r²SCAN": 17.0}, "relaxation_volume_with_the_Fermi_level_at_the_conduction_band_Å3": {"HSE06": 13.8, "DD-r²SCAN": 14.1, "r²SCAN": 14.2}, "slopes_of_the_formation_energy": {"meV_per_%_of_biaxial_strain": {"(0 0 1)": {"HSE06": -128, "DD-r²SCAN": -132, "r²SCAN": -119}, "(0 1 0), (1 0 0)": {"HSE06": -128, "DD-r²SCAN": -132, "r²SCAN": -136}}, "meV_per_%_of_strain_under_uniaxial_stress": {"[1 1 0], [1 0 1], [0 1 -1]": {"HSE06": 1, "DD-r²SCAN": 1, "r²SCAN": -1}, "[1 -1 0]": {"HSE06": -121, "DD-r²SCAN": -124, "r²SCAN": -108}, "[1 0 -1], [0 1 1]": {"HSE06": -121, "DD-r²SCAN": -124, "r²SCAN": -128}}}}, {"charge": 0, "net_spin_μB": 1, "structure_in_HSE06": {"point_group_within_0.04_Å": "m", "in_words": "One F lies between the sites, with 1 Si at 1.61 Å. One Se lies between the sites, with 3 Si at 2.42 Å and 1 F at 2.50 Å. A site of Si, which in the perfect crystal has 4 neighbours at a mean 2.35 Å, is empty, with 3 Si at 2.56 to 2.58 Å and 1 Si at 2.82 Å from its middle. The host's other largest moves are Si by 0.47 Å.", "nearest_atoms_Å": ["Se -0.79 0.69 0.69", "F 0.83 -0.66 -0.66", "Si 1.62 -1.65 -1.65", "Si -1.56 1.49 -1.46", "Si -1.56 -1.46 1.49", "Si 1.36 1.48 1.48"]}, "Bader_charges_and_volumes_in_HSE06": "F -0.94 e and 14.5 Å³; Se -0.95 e and 25.1 Å³", "elastic_dipole_eV": {"HSE06": [9.5, 8.8, 8.8, 4.4, -5.5, -5.5], "DD-r²SCAN": [10.0, 8.8, 8.8, 3.6, -5.8, -5.8], "r²SCAN": [9.8, 8.7, 8.7, 3.6, -5.7, -5.7]}, "relaxation_volume_Å3": {"HSE06": 14.8, "DD-r²SCAN": 14.9, "r²SCAN": 15.0}, "slopes_of_the_formation_energy": {"meV_per_%_of_biaxial_strain": {"(0 0 1), (0 1 0)": {"HSE06": -118, "DD-r²SCAN": -123, "r²SCAN": -121}, "(1 0 0)": {"HSE06": -106, "DD-r²SCAN": -103, "r²SCAN": -102}}, "meV_per_%_of_strain_under_uniaxial_stress": {"[1 1 0], [1 0 1]": {"HSE06": 3, "DD-r²SCAN": 4, "r²SCAN": 4}, "[1 -1 0], [1 0 -1]": {"HSE06": -113, "DD-r²SCAN": -119, "r²SCAN": -117}, "[0 1 1]": {"HSE06": -97, "DD-r²SCAN": -86, "r²SCAN": -86}, "[0 1 -1]": {"HSE06": -3, "DD-r²SCAN": -10, "r²SCAN": -9}}}}], "levels": [{"transition": "(+1/0)", "above_the_valence_band_eV": {"HSE06": 1.08, "DD-r²SCAN": 0.99, "r²SCAN": 0.73}, "growth_of_its_distance_from_the_valence_band_meV_per_GPa": {"HSE06": -12, "DD-r²SCAN": -12, "r²SCAN": -13}, "growth_of_its_distance_from_the_conduction_band_meV_per_GPa": {"HSE06": -6, "DD-r²SCAN": -5, "r²SCAN": -5}}], "agreement_of_the_methods": "Each of the defect's volumes and slopes has 3 methods. Of the 14 that aren't close to zero, they agree on every sign, and their range is a median 5% of the largest size. They agree on the order of the charges' volumes.", "series_in_HSE06": {"hydrostatic_pressure": {"volume_change_%": [-1.5, 0.0, 1.5], "pressure_GPa": [1.52, 0.0, -1.42], "band_gap_eV": [1.109, 1.136, 1.162], "charge_+1": {"change_in_formation_energy_meV": [155, 0, -152], "the_same_at_the_conduction_band_meV": [128, 0, -126], "mean_distance_from_F_to_its_1_nearest_Si_Å": [1.613, 1.613, 1.614], "mean_distance_from_Se_to_its_3_nearest_Si_Å": [2.389, 2.401, 2.412]}, "charge_0": {"change_in_formation_energy_meV": [135, 0, -136], "mean_distance_from_F_to_its_1_nearest_Si_Å": [1.613, 1.61, 1.609], "mean_distance_from_Se_to_its_3_nearest_Si_Å": [2.408, 2.421, 2.433]}, "(+1/0)_above_the_valence_band_eV": [1.065, 1.084, 1.1]}, "biaxial_strain_on_(0 0 1)_unless_another_is_named": {"strain_%": [-2.0, -1.0, 0.0, 1.0, 2.0], "stress_GPa": [-3.92, -1.9, 0.0, 1.8, 3.49], "volume_change_per_unit_strain": 1.26, "band_gap_eV": [0.89, 1.015, 1.136, 0.965, 0.8], "rise_of_the_valence_top_beyond_its_mean_slope_meV": [97, 46, 0, 86, 169], "what_spin–orbit_coupling_would_add_to_that_rise_meV": [0, 0, 0, -14, -15], "charge_+1": {"change_in_formation_energy_meV": [296, 155, 0, -58, -131], "the_same_at_the_conduction_band_meV": [50, 34, 0, -229, -467], "mean_distance_from_F_to_its_1_nearest_Si_Å": [1.621, 1.618, 1.613, 1.617, 1.62], "mean_distance_from_Se_to_its_3_nearest_Si_Å": [2.383, 2.391, 2.401, 2.41, 2.42]}, "charge_0": {"plane": ["(1 0 0)", "(1 0 0)", null, "(0 0 1)", "(0 0 1)"], "change_in_formation_energy_meV": [134, 83, 0, -149, -340], "mean_distance_from_F_to_its_1_nearest_Si_Å": [1.617, 1.614, 1.61, 1.614, 1.617], "mean_distance_from_Se_to_its_3_nearest_Si_Å": [2.4, 2.411, 2.421, 2.43, 2.436]}, "(+1/0)_above_the_valence_band_eV": [0.923, 1.012, 1.084, 0.993, 0.875], "notes": ["At -2%, +1% and +2%, (+1/0) lies in the conduction band, so the charge 0 isn't stable in the gap there, though the supercell holds it."]}, "uniaxial_stress_along_[1 1 0]_unless_another_is_named": {"strain_%": [-1.0, 0.0, 1.0], "stress_GPa": [-1.76, 0.0, 1.7], "volume_change_per_unit_strain": 0.59, "band_gap_eV": [1.027, 1.136, 1.048], "rise_of_the_valence_top_beyond_its_mean_slope_meV": [74, 0, 40], "what_spin–orbit_coupling_would_add_to_that_rise_meV": [-13, 0, -5], "charge_+1": {"direction": ["[1 1 0]", null, "[1 -1 0]"], "change_in_formation_energy_meV": [70, 0, -96], "the_same_at_the_conduction_band_meV": [-39, 0, -184], "mean_distance_from_F_to_its_1_nearest_Si_Å": [1.614, 1.613, 1.617], "mean_distance_from_Se_to_its_3_nearest_Si_Å": [2.393, 2.401, 2.402]}, "charge_0": {"direction": ["[1 1 0]", null, "[1 -1 0]"], "change_in_formation_energy_meV": [-15, 0, -128], "mean_distance_from_F_to_its_1_nearest_Si_Å": [1.612, 1.61, 1.614], "mean_distance_from_Se_to_its_3_nearest_Si_Å": [2.413, 2.421, 2.424]}, "(+1/0)_above_the_valence_band_eV": [0.999, 1.084, 1.052], "notes": ["At +1%, (+1/0) lies in the conduction band, so the charge 0 isn't stable in the gap there, though the supercell holds it."]}}, "run_times": ["HSE06 relaxation and search for lower states of the perfect supercell, in the DFT code (256 atoms): 48 s on one H200.", "HSE06 relaxation and search for lower states, in the DFT code, 2 runs (257 atoms): 64 to 79 s each on one H100.", "HSE06 relaxations and searches for lower states under strain of the perfect supercell, in the DFT code, 5 runs (256 atoms): 83 to 147 s each on one H200.", "HSE06 relaxations and searches for lower states under strain, in the DFT code, 2 runs (257 atoms): 431 to 471 s each on one H100.", "DD-r²SCAN relaxation and search for lower states of the perfect supercell, in the DFT code (256 atoms): 62 s on one H200.", "DD-r²SCAN relaxation and search for lower states, in the DFT code, 2 runs (257 atoms): 77 to 105 s each on one H100.", "r²SCAN relaxation and search for lower states of the perfect supercell, in the DFT code (256 atoms): 229 s on 16 vCPUs (AMD EPYC).", "r²SCAN relaxation and search for lower states, in the DFT code, 2 runs (257 atoms): 708 to 1,199 s each on 16 vCPUs (Intel Xeon)."]}